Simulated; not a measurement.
{"material": "Pa-3 CuS₂(100) on C2/m Al₂O₃(100)", "family": "metals on semiconductors and insulators", "design": {"substrate": "Al2O3 C2/m", "film": "CuS2", "fit": 1}, "method": "One abrupt interface between two stoichiometric slabs in vacuum, at 0 K, with the film strained to the substrate. Indices are on the axes of each space group's standard setting. Each crystal was relaxed beforehand in r²SCAN+rVV10 in VASP. The learned potential PET-MAD ranked its faces and endings, and with D3 chose the arrangement, and but for magnetic metals and some other magnets set the film's thinning and inner displacements and each slab's far face, which DFT holds as they are. r²SCAN+rVV10 in our DFT code (PAW, 480 eV, dipole correction) relaxed up to 6 Å on each side of the interface, and the same atoms of each slab alone, for up to three pairs of endings. The values are those of the pair with the highest work of separation less the cost of its two cuts, which is the potential's less what the bare slabs gain in DFT. Band edges are those of the unstrained bulk crystals in HSE06, plus any spin–orbit shift from r²SCAN in VASP, lined up by the atoms' potentials in each slab's middle, and followed to the interface along any field there.", "check_against_measurements": {"summary": "The barriers were compared with published measurements on 249 pairs, whatever face was measured and with a pair's two barriers related by its measured gap, and were 0.45 eV off for electrons and 0.53 for holes (root mean square), with the largest misses on wide gaps. Their differences between two substrates under one metal beat predicting none, though for electrons only narrowly without the gaps of over 5 eV, but those between two metals on one substrate didn't: they were 0.44 eV off against 0.38, though 70% of those measured at 0.2 eV or more had the right sign. The works were compared with those of 62 pairs, mostly from liquid drops on ceramics or glass and then raised by 28% (the median by which the solid metals' calculated surface energies exceed their liquids' measured surface tensions), and were 0.76 J/m² too high on average, most of all on nitrides, SiC and diamond, and their differences were worse than predicting none (1.04 against 0.54 J/m²). The dipole is unchecked. Where two metals' barriers were calculated to differ by 0.65 eV or more, the measured difference was typically a third of that, so a ranking of metals is the calculation's, and may not hold in real contacts. The 25 electron barriers that were calculated at 0.6 eV or less, with 1.5 eV or more for holes, were 0.5 eV too low on average. About a fifth of the library was added after this comparison: most of its magnets, ordered alloys and semimetals, every crystal of over 24 atoms, and those with Pr, Nd or a noble gas. Eleven electron barriers with those metals, seven of them Cr's, were then 0.77 eV off, or 0.43 without Cr on BN, which was 2.2 eV too low. Three more were stopped unfinished.", "properties": {"electron barrier": {"bar": "missed, with an error in a change of substrate of 0.63 eV, against a bar of 0.40 and 1.31 for predicting no change", "least_change_taken_as_resolved": "0.65 eV"}, "hole barrier": {"bar": "missed, with an error in a change of substrate of 0.80 eV, against a bar of 0.40 and 1.71 for predicting no change", "least_change_taken_as_resolved": "0.8 eV"}}, "failed": {"a barrier's change between two metals on one substrate": "an error of 0.44 eV, against a bar of 0.40 and 0.38 for predicting no change", "work of separation": "an error in a change of 1.04 J/m², against a bar of 0.45 and 0.54 for predicting no change"}}, "known_limit": "Against measurements of liquid metals on crystals with a gap, this method's works of separation did worse than predicting no change. They are those of ideal, clean faces, and can be many times the measured ones, above all on diamond, SiC and nitrides. Our DFT code often warns that a k-mesh, which is shifted off Γ, lacks the crystal's symmetry. For 107 bulk crystals with that warning, the HSE06 gaps were within 0.1 eV of VASP's. Its effect on the slabs is untested.", "warnings": ["Nothing tests how far the two crystals would react in time, or whether this interface could be grown. Other faces, endings or oxygen contents can give very different values."], "substrate": {"formula": "Al2O3", "space_group": "C2/m", "lattice_lengths_A": [11.754, 2.903, 5.61], "face": "(100)", "cells_in_the_ending": 1, "outer_planes_before_relaxing": "AlO₂, Al at 0.9 Å, O₂ at 2.0 Å", "on_the_relaxed_bare_face": "each element's outermost atom lies at a depth of 0.0 Å for O and 0.3 Å for Al", "hse06_gap_eV": 6.64, "r2scan_rvv10_gap_without_spin_orbit_coupling_eV": 5.57, "spin_orbit_coupling_included": false, "bare_ionisation_energy_eV": 7.94, "bare_electron_affinity_eV": 1.3}, "film": {"formula": "CuS2", "space_group": "Pa-3", "lattice_lengths_A": [5.761, 5.761, 5.761], "face": "(100)", "cells_in_the_ending": 1, "outer_planes_before_relaxing": "S₂, Cu₂ at 0.6 Å, S₂ at 1.2 Å, S₂ at 2.9 Å", "on_the_relaxed_bare_face": "each element's outermost atom lies at a depth of 0.0 Å for S and 0.8 Å for Cu", "note": "The lattice lengths are the unstrained crystal's, and the bare levels the strained film's.", "bare_work_function_eV": 5.26}, "fit": "1 cell of CuS₂(100) on 2 of Al₂O₃(100), with [001] along [001], in 32.6 Å² and 104 atoms; the film is strained by +0.8% and −2.6% in the plane and +1.6% along its normal", "values": {"electron_barrier_eV": 4.35, "hole_barrier_eV": 2.28, "work_of_separation_J_per_m2": 0.41, "shortest_distance_across_A": 2.76, "interface_dipole_eV": -0.39}, "standard_errors": {}, "definitions": {"electron_barrier_eV": "The substrate's conduction edge less the Fermi level.", "hole_barrier_eV": "The Fermi level less the substrate's valence edge.", "work_of_separation_J_per_m2": "The energy to part the interface into two relaxed slabs, with the film still strained.", "shortest_distance_across_A": "The shortest distance between an atom of the substrate and one of the film.", "interface_dipole_eV": "How far joining raises the film's levels against the substrate's, from where a common vacuum level puts them."}, "search": ["the learned potential PET-MAD, with D3's dispersion, relaxed 32 placings, and has a work of separation of 0.43 J/m² for this one", "Al₂O₃ ends, before relaxing and in one cell of its face, in AlO₂, Al at 0.9 Å, O₂ at 2.0 Å", "CuS₂ ends, before relaxing and in one cell of its face, in S₂, Cu₂ at 0.6 Å, S₂ at 1.2 Å, S₂ at 2.9 Å"], "other_endings": [], "bonding": "shortest distance across 2.76 Å (S–Al, the film's atom first); contacts within 1.17 times their covalent radii and 0.7 Å of both atoms' shortest: none", "structure": {"cell_A": [[0.0, 5.61, 0.0], [-5.806, 0.0, 0.0], [0.0, 0.0, 48.0]], "symbols": "O O Al Al O O Al Al O O O O Al Al O O Al Al O O O O Al Al O O Al Al O O O O Al Al O O Al Al O O O O Al Al O O Al Al O O O O Al Al O O Al Al O O O O Al Al O O Al Al O O O O Al Al O O Al Al O O S S Cu Cu S S S S Cu Cu S S S S Cu Cu S S S S Cu Cu S S", "substrate_atoms": 80, "positions_from_the_learned_potential_A": [[-1.45, 1.14, 7.26], [-1.45, 4.31, 7.29], [-2.9, 5.53, 7.52], [-1.45, 2.72, 8.1], [-2.9, 2.7, 9.11], [-2.9, 5.56, 9.34], [-1.45, 5.52, 10.3], [-2.9, 2.8, 11.0], [-1.45, 3.97, 11.09], [-1.45, 1.45, 11.19], [-2.9, 2.64, 12.94], [-0.0, 0.11, 13.07], [-1.45, 1.28, 13.11], [-2.9, 4.16, 13.88], [-1.45, 4.11, 14.86], [-1.45, 1.41, 14.97], [-2.9, 1.36, 15.95], [-1.45, 4.23, 16.72], [-2.9, 5.41, 16.76], [-0.0, 2.88, 16.89], [-1.45, 4.06, 18.64], [-1.45, 1.53, 18.77], [-2.9, 2.71, 18.81], [-1.45, 5.59, 19.58], [-2.9, 5.54, 20.56], [-2.9, 2.83, 20.67], [-1.45, 2.78, 21.65], [-2.9, 0.05, 22.42], [-1.45, 1.23, 22.46], [-1.45, 4.31, 22.59], [-2.91, 5.49, 24.34], [-5.8, 2.97, 24.45], [-1.45, 4.14, 24.53], [-2.91, 1.42, 25.24], [-1.45, 1.38, 26.19], [-1.46, 4.24, 26.4], [-0.01, 4.22, 27.4], [-1.46, 1.41, 28.0], [-0.02, 2.63, 28.22], [-0.01, 0.18, 28.24], [-4.35, 1.14, 7.26], [-4.35, 4.31, 7.29], [-5.81, 5.53, 7.52], [-4.35, 2.72, 8.1], [-5.81, 2.7, 9.11], [-5.8, 5.56, 9.34], [-4.35, 5.52, 10.3], [-5.8, 2.8, 11.0], [-4.35, 3.97, 11.09], [-4.35, 1.45, 11.19], [-5.81, 2.64, 12.94], [-2.9, 0.11, 13.07], [-4.35, 1.28, 13.11], [0.0, 4.16, 13.88], [-4.35, 4.11, 14.86], [-4.35, 1.41, 14.97], [0.0, 1.36, 15.95], [-4.35, 4.23, 16.72], [0.0, 5.41, 16.76], [-2.9, 2.88, 16.89], [-4.35, 4.06, 18.64], [-4.35, 1.53, 18.77], [0.0, 2.71, 18.81], [-4.35, 5.59, 19.58], [0.0, 5.54, 20.56], [0.0, 2.83, 20.67], [-4.35, 2.78, 21.65], [0.0, 0.05, 22.42], [-4.35, 1.23, 22.46], [-4.35, 4.31, 22.59], [-5.8, 5.49, 24.34], [-2.91, 2.97, 24.44], [-4.35, 4.14, 24.53], [-5.79, 1.42, 25.25], [-4.35, 1.38, 26.23], [-4.35, 4.24, 26.41], [-2.9, 4.22, 27.43], [-4.35, 1.4, 28.09], [-2.89, 2.64, 28.25], [-2.89, 0.18, 28.28], [-3.49, 4.41, 40.74], [-1.79, 1.6, 40.74], [-1.31, 3.75, 39.93], [-3.98, 0.95, 39.93], [-4.69, 3.17, 39.65], [-0.6, 0.37, 39.65], [-3.49, 0.29, 37.74], [-1.79, 3.1, 37.74], [-1.17, 0.88, 37.23], [-4.12, 3.69, 37.23], [-4.68, 1.48, 36.6], [-0.6, 4.28, 36.6], [-3.5, 4.29, 34.88], [-1.77, 1.48, 34.89], [-1.21, 3.69, 34.26], [-4.06, 0.89, 34.23], [-4.69, 3.1, 33.74], [-0.58, 0.3, 33.75], [-3.47, 0.35, 31.82], [-1.78, 3.17, 31.88], [-1.07, 0.94, 31.53], [-4.22, 3.77, 31.52], [-4.69, 1.61, 30.76], [-0.61, 4.4, 30.78]], "relaxed_positions_A": [[-1.45, 1.14, 7.26], [-1.45, 4.31, 7.29], [-2.9, 5.53, 7.52], [-1.45, 2.72, 8.1], [-2.9, 2.7, 9.11], [-2.9, 5.56, 9.34], [-1.45, 5.52, 10.3], [-2.9, 2.8, 11.0], [-1.45, 3.97, 11.09], [-1.45, 1.45, 11.19], [-2.9, 2.64, 12.94], [0.0, 0.11, 13.07], [-1.45, 1.28, 13.11], [-2.9, 4.16, 13.88], [-1.45, 4.11, 14.86], [-1.45, 1.41, 14.97], [-2.9, 1.36, 15.95], [-1.45, 4.23, 16.72], [-2.9, 5.41, 16.76], [0.0, 2.88, 16.89], [-1.45, 4.06, 18.64], [-1.45, 1.53, 18.77], [-2.9, 2.71, 18.81], [-1.45, 5.59, 19.58], [-2.9, 5.54, 20.56], [-2.9, 2.83, 20.67], [-1.45, 2.78, 21.65], [-2.9, 0.05, 22.42], [-1.45, 1.23, 22.46], [-1.45, 4.31, 22.59], [-2.91, 5.48, 24.34], [-5.8, 2.97, 24.47], [-1.45, 4.14, 24.53], [-2.91, 1.41, 25.24], [-1.46, 1.37, 26.2], [-1.46, 4.23, 26.41], [-0.0, 4.21, 27.4], [-1.46, 1.4, 28.0], [-0.02, 2.63, 28.22], [-0.01, 0.17, 28.24], [-4.35, 1.14, 7.26], [-4.35, 4.31, 7.29], [-5.81, 5.53, 7.52], [-4.35, 2.72, 8.1], [-5.81, 2.7, 9.11], [-5.8, 5.56, 9.34], [-4.35, 5.52, 10.3], [-5.8, 2.8, 11.0], [-4.35, 3.97, 11.09], [-4.35, 1.45, 11.19], [-5.81, 2.64, 12.94], [-2.9, 0.11, 13.07], [-4.35, 1.28, 13.11], [0.0, 4.16, 13.88], [-4.35, 4.11, 14.86], [-4.35, 1.41, 14.97], [0.0, 1.36, 15.95], [-4.35, 4.23, 16.72], [0.0, 5.41, 16.76], [-2.9, 2.88, 16.89], [-4.35, 4.06, 18.64], [-4.35, 1.53, 18.77], [0.0, 2.71, 18.81], [-4.35, 5.59, 19.58], [0.0, 5.54, 20.56], [0.0, 2.83, 20.67], [-4.35, 2.78, 21.65], [0.0, 0.05, 22.42], [-4.35, 1.23, 22.46], [-4.35, 4.31, 22.59], [-5.8, 5.48, 24.35], [-2.91, 2.97, 24.45], [-4.35, 4.14, 24.53], [-5.8, 1.41, 25.25], [-4.35, 1.38, 26.23], [-4.35, 4.23, 26.42], [-2.9, 4.22, 27.43], [-4.35, 1.4, 28.08], [-2.89, 2.64, 28.25], [-2.89, 0.17, 28.28], [-3.49, 4.42, 40.77], [-1.79, 1.61, 40.77], [-1.31, 3.76, 39.96], [-3.97, 0.96, 39.96], [-4.68, 3.18, 39.68], [-0.59, 0.37, 39.68], [-3.49, 0.3, 37.76], [-1.78, 3.11, 37.76], [-1.16, 0.89, 37.26], [-4.11, 3.7, 37.26], [-4.68, 1.49, 36.63], [-0.59, 4.29, 36.63], [-3.5, 4.3, 34.93], [-1.77, 1.49, 34.94], [-1.2, 3.7, 34.33], [-4.07, 0.9, 34.3], [-4.69, 3.12, 33.78], [-0.59, 0.32, 33.79], [-3.48, 0.38, 31.88], [-1.78, 3.19, 31.95], [-1.1, 0.96, 31.57], [-4.2, 3.78, 31.55], [-4.7, 1.63, 30.81], [-0.59, 4.42, 30.85]], "largest_force_eV_per_A": 0.026}, "run_times": ["structure search with the learned potential PET-MAD and D3 (104 atoms): 231 s on 16 vCPUs (Intel Xeon).", "r²SCAN+rVV10 potentials and edges of a bulk crystal in our DFT code (10 atoms): 5 s on 16 vCPUs (Intel Xeon).", "HSE06 band edges of a bulk crystal in our DFT code (10 atoms): 27 s on 16 vCPUs (Intel Xeon).", "r²SCAN+rVV10 relaxation of a slab in our DFT code, 3 runs (24 to 104 atoms): 30 to 245 s each on 16 vCPUs (AMD EPYC).", "r²SCAN+rVV10 single point of a slab in our DFT code, 3 runs (24 to 104 atoms): 16 to 166 s each on 16 vCPUs (AMD EPYC, Intel Xeon)."]}